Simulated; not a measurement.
{"material": "Pnma Cs₂S(001) on P4/nmm SrTiN₂(001)", "family": "junctions of semiconductors and insulators", "design": {"substrate": "SrTiN2", "film": "Cs2S", "fit": 1}, "method": "One abrupt interface between two stoichiometric slabs in vacuum, at 0 K, with the film strained to the substrate. Indices are on the axes of each space group's standard setting. Each crystal was relaxed beforehand in r²SCAN+rVV10 in VASP. The learned potential PET-MAD ranked its faces and endings, and with D3 chose the arrangement, and but for magnetic metals and some other magnets set the film's thinning and inner displacements and each slab's far face, which DFT holds as they are. r²SCAN+rVV10 in our DFT code (PAW, 480 eV, dipole correction) relaxed up to 6 Å on each side of the interface, and the same atoms of each slab alone, for up to three pairs of endings. The values are those of the pair with the highest work of separation less the cost of its two cuts, which is the potential's less what the bare slabs gain in DFT. Band edges are those of the unstrained bulk crystals in HSE06, plus any spin–orbit shift from r²SCAN in VASP, lined up by the atoms' potentials in each slab's middle, and followed to the interface along any field there.", "check_against_measurements": {"summary": "The valence offsets were compared with published measurements on 103 pairs, whatever face was measured, and the conduction offsets on 40, many of them derived from measured gaps. They were 0.91 and 0.93 eV off (root mean square). Half of the valence offsets were within 0.38 eV, but 19 missed by over 1 eV, and the worst by 3.9 eV. Sorted afterwards, those with a face that is said to be made neutral by a partly filled plane, or with a warning of a field, did no better than predicting no change, and those with a gap of over 6 eV were about 1.2 eV off. The work and the dipole are unchecked. About a fifth of the library was added after this comparison: most of its magnets, ordered alloys and semimetals, every crystal of over 24 atoms, and those with Pr, Nd or a noble gas.", "properties": {"valence offset": {"bar": "missed, with a mean error in a change of 0.92 eV, against a bar of 0.35 and 1.76 for predicting no change", "least_change_taken_as_resolved": "0.95 eV"}, "conduction offset": {"bar": "missed, with a mean error in a change of 0.70 eV, against a bar of 0.35 and 1.42 for predicting no change", "least_change_taken_as_resolved": "0.95 eV"}}}, "warnings": ["Nothing tests how far the two crystals would react in time, or whether this interface could be grown. Other faces, endings or oxygen contents can give very different values."], "substrate": {"formula": "SrTiN2", "space_group": "P4/nmm", "lattice_lengths_A": [3.877, 3.877, 7.692], "face": "(001)", "cells_in_the_ending": 1, "outer_planes_before_relaxing": "SrN, Ti at 1.9 Å, N₂ at 2.6 Å", "on_the_relaxed_bare_face": "each element's outermost atom lies at a depth of 0.0 Å for Sr, 0.1 Å for N and 1.9 Å for Ti", "hse06_gap_eV": 1.92, "r2scan_rvv10_gap_without_spin_orbit_coupling_eV": 1.15, "spin_orbit_coupling_included": true, "bare_ionisation_energy_eV": 3.2, "bare_electron_affinity_eV": 1.29}, "film": {"formula": "Cs2S", "space_group": "Pnma", "lattice_lengths_A": [8.469, 5.354, 10.415], "face": "(001)", "cells_in_the_ending": 1, "outer_planes_before_relaxing": "Cs, S at 0.7 Å, Cs at 1.1 Å, Cs at 2.6 Å", "on_the_relaxed_bare_face": "each element's outermost atom lies at a depth of 0.0 Å for Cs and 0.9 Å for S", "note": "The lattice lengths are the unstrained crystal's, and the bare levels the strained film's.", "hse06_gap_eV": 3.22, "r2scan_rvv10_gap_without_spin_orbit_coupling_eV": 2.75, "spin_orbit_coupling_included": true, "bare_ionisation_energy_eV": 3.36, "bare_electron_affinity_eV": 0.14}, "fit": "2 cells of Cs₂S(001) on 6 of SrTiN₂(001), with [010] along [110], in 90.2 Å² and 192 atoms; the film is strained by +2.4% and −2.9% in the plane and +0.2% along its normal", "values": {"valence_offset_eV": -0.89, "conduction_offset_eV": 0.41, "work_of_separation_J_per_m2": 0.36, "shortest_distance_across_A": 3.13, "interface_dipole_eV": -0.74, "alignment": "straddling (type I), with the lower conduction edge in SrTiN₂ and the higher valence edge in SrTiN₂"}, "standard_errors": {}, "definitions": {"valence_offset_eV": "The film's valence edge less the substrate's.", "conduction_offset_eV": "The film's conduction edge less the substrate's.", "work_of_separation_J_per_m2": "The energy to part the interface into two relaxed slabs, with the film still strained.", "shortest_distance_across_A": "The shortest distance between an atom of the substrate and one of the film.", "interface_dipole_eV": "How far joining raises the film's levels against the substrate's, from where a common vacuum level puts them."}, "search": ["the learned potential PET-MAD, with D3's dispersion, relaxed 32 placings, and has a work of separation of 0.39 J/m² for this one", "SrTiN₂ ends, before relaxing and in one cell of its face, in SrN, Ti at 1.9 Å, N₂ at 2.6 Å", "Cs₂S ends, before relaxing and in one cell of its face, in Cs, S at 0.7 Å, Cs at 1.1 Å, Cs at 2.6 Å"], "other_endings": [], "bonding": "shortest distance across 3.13 Å (S–Sr, the film's atom first); contacts within 1.17 times their covalent radii and 0.7 Å of both atoms' shortest: S–Sr 2.2 per nm² at 3.13–3.14 Å, Cs–Sr 8.9 per nm² at 3.44–4.13 Å, Cs–N 4.4 per nm² at 3.46–3.51 Å", "structure": {"cell_A": [[3.877, 3.877, 0.0], [-11.631, 11.631, 0.0], [0.0, 0.0, 56.0]], "symbols": "Sr N Ti N N Ti N Sr Sr N Ti N N Ti N Sr Sr N Ti N N Ti N Sr Sr N Ti N N Ti N Sr Sr N Ti N N Ti N Sr Sr N Ti N N Ti N Sr Sr N Ti N N Ti N Sr Sr N Ti N N Ti N Sr Sr N Ti N N Ti N Sr Sr N Ti N N Ti N Sr Sr N Ti N N Ti N Sr Sr N Ti N N Ti N Sr Sr N Ti N N Ti N Sr Sr N Ti N N Ti N Sr Sr N Ti N N Ti N Sr Sr N Ti N N Ti N Sr Sr N Ti N N Ti N Sr Sr N Ti N N Ti N Sr Cs S Cs Cs S Cs Cs S Cs Cs S Cs Cs S Cs Cs S Cs Cs S Cs Cs S Cs Cs S Cs Cs S Cs Cs S Cs Cs S Cs Cs S Cs Cs S Cs Cs S Cs Cs S Cs", "substrate_atoms": 144, "positions_from_the_learned_potential_A": [[-7.75, 9.7, 6.71], [-5.81, 7.75, 6.86], [-5.81, 7.76, 8.68], [-3.88, 11.63, 9.34], [-5.82, 9.7, 9.34], [-7.75, 9.69, 10.0], [-7.75, 9.69, 11.83], [-5.82, 7.75, 11.93], [-7.75, 9.69, 14.42], [-5.82, 7.75, 14.53], [-5.82, 7.75, 16.36], [-7.75, 7.75, 17.02], [-5.82, 9.69, 17.02], [-7.75, 9.69, 17.69], [-7.75, 9.69, 19.52], [-5.82, 7.75, 19.62], [-7.75, 9.69, 22.11], [-5.82, 7.75, 22.22], [-5.81, 7.76, 24.04], [-3.9, 11.61, 24.67], [-5.84, 9.67, 24.79], [-7.82, 9.65, 25.37], [-7.8, 9.6, 27.18], [-5.84, 7.75, 27.13], [-7.75, 13.57, 6.71], [-5.81, 11.63, 6.86], [-5.81, 11.63, 8.68], [-7.76, 11.63, 9.34], [-5.82, 13.57, 9.34], [-7.75, 13.57, 10.0], [-7.75, 13.57, 11.83], [-5.82, 11.63, 11.93], [-7.75, 13.57, 14.42], [-5.82, 11.63, 14.53], [-5.82, 11.63, 16.36], [-7.75, 11.63, 17.02], [-5.82, 13.57, 17.02], [-7.75, 13.57, 17.69], [-7.75, 13.57, 19.52], [-5.82, 11.63, 19.62], [-7.75, 13.57, 22.11], [-5.82, 11.63, 22.22], [-5.84, 11.6, 24.05], [-7.8, 11.57, 24.66], [-5.87, 13.52, 24.72], [-7.83, 13.5, 25.36], [-7.88, 13.47, 27.15], [-5.95, 11.57, 27.3], [-3.87, 5.82, 6.71], [-1.93, 3.88, 6.86], [-1.94, 3.88, 8.68], [-0.0, 7.76, 9.34], [-1.94, 5.82, 9.34], [-3.88, 5.82, 10.0], [-3.88, 5.82, 11.83], [-1.94, 3.88, 11.93], [-3.88, 5.82, 14.42], [-1.94, 3.88, 14.53], [-1.94, 3.88, 16.36], [-3.88, 3.88, 17.02], [-1.94, 5.82, 17.02], [-3.88, 5.82, 17.69], [-3.88, 5.82, 19.52], [-1.94, 3.88, 19.62], [-3.88, 5.82, 22.11], [-1.94, 3.88, 22.22], [-1.91, 3.9, 24.05], [-3.82, 3.94, 24.72], [-1.88, 5.86, 24.67], [-3.81, 5.89, 25.36], [-3.77, 5.94, 27.16], [-1.87, 4.01, 27.3], [-3.87, 9.7, 6.71], [-1.93, 7.75, 6.86], [-1.94, 7.76, 8.68], [-3.88, 7.76, 9.34], [-1.94, 9.7, 9.34], [-3.88, 9.69, 10.0], [-3.88, 9.69, 11.83], [-1.94, 7.75, 11.93], [-3.88, 9.69, 14.42], [-1.94, 7.75, 14.53], [-1.94, 7.75, 16.36], [-3.88, 7.75, 17.02], [-5.82, 5.82, 17.02], [-3.88, 9.69, 17.69], [-3.88, 9.69, 19.52], [-1.94, 7.75, 19.62], [-3.88, 9.69, 22.11], [-1.94, 7.75, 22.22], [-1.91, 7.79, 24.06], [-3.86, 7.8, 24.62], [-5.79, 5.86, 24.78], [-3.87, 9.69, 25.39], [-3.9, 9.71, 27.22], [-1.66, 7.87, 27.6], [0.01, 1.94, 6.71], [-9.69, 11.63, 6.86], [-9.69, 11.63, 8.68], [3.87, 3.88, 9.34], [1.93, 1.94, 9.34], [-0.0, 1.94, 10.0], [0.0, 1.94, 11.83], [-9.69, 11.63, 11.93], [0.0, 1.94, 14.42], [-9.69, 11.63, 14.53], [-9.69, 11.63, 16.36], [0.0, 0.0, 17.02], [1.94, 1.94, 17.02], [0.0, 1.94, 17.69], [0.0, 1.94, 19.52], [-9.69, 11.63, 19.62], [0.0, 1.94, 22.11], [-9.69, 11.63, 22.22], [-9.73, 11.6, 24.06], [3.83, 3.85, 24.77], [1.9, 1.92, 24.62], [0.01, 1.93, 25.39], [-0.02, 1.95, 27.22], [-9.81, 11.35, 27.6], [0.01, 5.82, 6.71], [1.94, 3.88, 6.86], [1.94, 3.88, 8.68], [-0.0, 3.88, 9.34], [1.93, 5.82, 9.34], [-0.0, 5.82, 10.0], [0.0, 5.82, 11.83], [1.94, 3.88, 11.93], [0.0, 5.82, 14.42], [1.94, 3.88, 14.53], [1.94, 3.88, 16.36], [0.0, 3.88, 17.02], [1.94, 5.82, 17.02], [0.0, 5.82, 17.69], [0.0, 5.82, 19.52], [1.94, 3.88, 19.62], [0.0, 5.82, 22.11], [1.94, 3.88, 22.22], [1.93, 3.88, 24.04], [0.02, 3.9, 24.79], [-1.91, 1.96, 24.68], [0.04, 5.88, 25.37], [0.09, 5.87, 27.18], [1.95, 3.9, 27.14], [-6.74, 10.58, 49.29], [2.19, 5.52, 48.33], [-7.04, 14.76, 48.38], [0.93, 2.91, 46.55], [-8.31, 12.14, 46.39], [0.91, 6.8, 45.5], [3.84, 3.89, 44.01], [0.37, 3.46, 43.3], [-7.85, 11.69, 42.93], [1.67, 6.05, 41.4], [-6.55, 14.28, 41.03], [1.62, 2.23, 40.32], [-7.11, 10.95, 38.79], [2.18, 5.56, 38.08], [-7.06, 14.77, 37.71], [0.88, 2.97, 36.18], [-8.35, 12.18, 35.81], [0.93, 6.79, 35.1], [0.04, 0.1, 33.6], [0.41, 3.51, 32.81], [-7.64, 11.73, 32.53], [1.59, 6.0, 30.67], [-10.22, 10.55, 30.6], [1.98, 2.13, 30.16], [-0.93, 4.76, 49.29], [-3.62, 11.34, 48.33], [-1.23, 8.95, 48.38], [-4.88, 8.73, 46.55], [-2.49, 6.32, 46.39], [-4.9, 12.62, 45.5], [-1.98, 9.7, 44.01], [-5.44, 9.28, 43.3], [-2.03, 5.88, 42.93], [-4.15, 11.87, 41.4], [-0.73, 8.47, 41.03], [-4.2, 8.04, 40.32], [-1.29, 5.13, 38.79], [-3.64, 11.38, 38.08], [-1.24, 8.96, 37.71], [-4.94, 8.78, 36.18], [-2.53, 6.36, 35.81], [-4.89, 12.61, 35.1], [-2.05, 9.63, 33.62], [-5.48, 9.25, 32.82], [-2.06, 5.7, 32.53], [-7.96, 8.05, 30.69], [-0.88, 8.28, 30.6], [-4.09, 7.7, 30.15]], "relaxed_positions_A": [[-7.75, 9.7, 6.71], [-5.81, 7.75, 6.86], [-5.81, 7.76, 8.68], [-3.88, 11.63, 9.34], [-5.82, 9.7, 9.34], [-7.75, 9.69, 10.0], [-7.75, 9.69, 11.83], [-5.82, 7.75, 11.93], [-7.75, 9.69, 14.42], [-5.82, 7.75, 14.53], [-5.82, 7.75, 16.36], [-7.75, 7.75, 17.02], [-5.82, 9.69, 17.02], [-7.75, 9.69, 17.69], [-7.75, 9.69, 19.52], [-5.82, 7.75, 19.62], [-7.75, 9.69, 22.11], [-5.82, 7.75, 22.22], [-5.81, 7.76, 24.03], [-3.89, 11.61, 24.7], [-5.83, 9.67, 24.77], [-7.8, 9.66, 25.37], [-7.78, 9.62, 27.19], [-5.85, 7.74, 27.12], [-7.75, 13.57, 6.71], [-5.81, 11.63, 6.86], [-5.81, 11.63, 8.68], [-7.76, 11.63, 9.34], [-5.82, 13.57, 9.34], [-7.75, 13.57, 10.0], [-7.75, 13.57, 11.83], [-5.82, 11.63, 11.93], [-7.75, 13.57, 14.42], [-5.82, 11.63, 14.53], [-5.82, 11.63, 16.36], [-7.75, 11.63, 17.02], [-5.82, 13.57, 17.02], [-7.75, 13.57, 17.69], [-7.75, 13.57, 19.52], [-5.82, 11.63, 19.62], [-7.75, 13.57, 22.11], [-5.82, 11.63, 22.22], [-5.83, 11.61, 24.04], [-7.78, 11.58, 24.67], [-5.85, 13.53, 24.72], [-7.81, 13.51, 25.36], [-7.86, 13.48, 27.16], [-5.93, 11.58, 27.28], [-3.87, 5.82, 6.71], [-1.93, 3.88, 6.86], [-1.94, 3.88, 8.68], [-0.0, 7.76, 9.34], [-1.94, 5.82, 9.34], [-3.88, 5.82, 10.0], [-3.88, 5.82, 11.83], [-1.94, 3.88, 11.93], [-3.88, 5.82, 14.42], [-1.94, 3.88, 14.53], [-1.94, 3.88, 16.36], [-3.88, 3.88, 17.02], [-1.94, 5.82, 17.02], [-3.88, 5.82, 17.69], [-3.88, 5.82, 19.52], [-1.94, 3.88, 19.62], [-3.88, 5.82, 22.11], [-1.94, 3.88, 22.22], [-1.92, 3.89, 24.04], [-3.83, 3.92, 24.72], [-1.89, 5.84, 24.67], [-3.82, 5.87, 25.36], [-3.79, 5.92, 27.16], [-1.89, 3.99, 27.27], [-3.87, 9.7, 6.71], [-1.93, 7.75, 6.86], [-1.94, 7.76, 8.68], [-3.88, 7.76, 9.34], [-1.94, 9.7, 9.34], [-3.88, 9.69, 10.0], [-3.88, 9.69, 11.83], [-1.94, 7.75, 11.93], [-3.88, 9.69, 14.42], [-1.94, 7.75, 14.53], [-1.94, 7.75, 16.36], [-3.88, 7.75, 17.02], [-5.82, 5.82, 17.02], [-3.88, 9.69, 17.69], [-3.88, 9.69, 19.52], [-1.94, 7.75, 19.62], [-3.88, 9.69, 22.11], [-1.94, 7.75, 22.22], [-1.92, 7.78, 24.05], [-3.87, 7.78, 24.64], [-5.8, 5.85, 24.76], [-3.87, 9.68, 25.4], [-3.89, 9.7, 27.22], [-1.69, 7.86, 27.58], [0.01, 1.94, 6.71], [-9.69, 11.63, 6.86], [-9.69, 11.63, 8.68], [3.87, 3.88, 9.34], [1.93, 1.94, 9.34], [-0.0, 1.94, 10.0], [0.0, 1.94, 11.83], [-9.69, 11.63, 11.93], [0.0, 1.94, 14.42], [-9.69, 11.63, 14.53], [-9.69, 11.63, 16.36], [0.0, 0.0, 17.02], [1.94, 1.94, 17.02], [0.0, 1.94, 17.69], [0.0, 1.94, 19.52], [-9.69, 11.63, 19.62], [0.0, 1.94, 22.11], [-9.69, 11.63, 22.22], [-9.72, 11.61, 24.05], [3.85, 3.86, 24.75], [1.91, 1.93, 24.64], [0.01, 1.93, 25.4], [-0.01, 1.95, 27.22], [-9.79, 11.37, 27.58], [0.01, 5.82, 6.71], [1.94, 3.88, 6.86], [1.94, 3.88, 8.68], [-0.0, 3.88, 9.34], [1.93, 5.82, 9.34], [-0.0, 5.82, 10.0], [0.0, 5.82, 11.83], [1.94, 3.88, 11.93], [0.0, 5.82, 14.42], [1.94, 3.88, 14.53], [1.94, 3.88, 16.36], [0.0, 3.88, 17.02], [1.94, 5.82, 17.02], [0.0, 5.82, 17.69], [0.0, 5.82, 19.52], [1.94, 3.88, 19.62], [0.0, 5.82, 22.11], [1.94, 3.88, 22.22], [1.94, 3.88, 24.03], [0.02, 3.89, 24.77], [-1.92, 1.95, 24.7], [0.03, 5.86, 25.38], [0.08, 5.84, 27.2], [1.95, 3.91, 27.12], [-6.75, 10.59, 49.23], [2.19, 5.54, 48.26], [-7.05, 14.78, 48.31], [0.93, 2.93, 46.48], [-8.31, 12.15, 46.32], [0.91, 6.82, 45.44], [3.83, 3.9, 43.94], [0.37, 3.48, 43.23], [-7.85, 11.71, 42.87], [1.67, 6.07, 41.33], [-6.55, 14.3, 40.96], [1.61, 2.24, 40.26], [-7.11, 10.96, 38.72], [2.17, 5.57, 38.01], [-7.06, 14.79, 37.64], [0.88, 2.98, 36.11], [-8.35, 12.19, 35.75], [0.92, 6.81, 35.03], [0.04, 0.12, 33.54], [0.4, 3.54, 32.79], [-7.65, 11.76, 32.47], [1.6, 6.02, 30.63], [-10.2, 10.59, 30.59], [1.98, 2.18, 30.11], [-0.93, 4.78, 49.23], [-3.63, 11.35, 48.26], [-1.23, 8.96, 48.31], [-4.89, 8.74, 46.48], [-2.5, 6.34, 46.32], [-4.91, 12.63, 45.44], [-1.98, 9.72, 43.94], [-5.45, 9.29, 43.23], [-2.03, 5.89, 42.87], [-4.15, 11.88, 41.33], [-0.74, 8.48, 40.96], [-4.2, 8.06, 40.26], [-1.3, 5.15, 38.72], [-3.64, 11.39, 38.01], [-1.24, 8.97, 37.64], [-4.94, 8.8, 36.11], [-2.54, 6.38, 35.75], [-4.89, 12.62, 35.03], [-2.06, 9.64, 33.56], [-5.5, 9.27, 32.79], [-2.09, 5.7, 32.47], [-7.97, 8.06, 30.64], [-0.92, 8.26, 30.59], [-4.13, 7.7, 30.1]], "largest_force_eV_per_A": 0.04}, "run_times": ["structure search with the learned potential PET-MAD and D3 (192 atoms): 296 s on 16 vCPUs (AMD EPYC).", "r²SCAN+rVV10 potentials and edges of a bulk crystal in our DFT code, 2 runs (8 to 12 atoms): 11 to 14 s each on 16 vCPUs (AMD EPYC).", "HSE06 band edges of a bulk crystal in our DFT code, 2 runs (8 to 12 atoms): 4 to 7 s each on 16 vCPUs (AMD EPYC).", "r²SCAN+rVV10 relaxation of a slab in our DFT code, 3 runs (48 to 192 atoms): 58 to 1,119 s each on 16 vCPUs (AMD EPYC).", "r²SCAN+rVV10 single point of a slab in our DFT code, 3 runs (48 to 192 atoms): 22 to 310 s each on 16 vCPUs (AMD EPYC)."]}